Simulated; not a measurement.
{"material": "F-43m GaSb(110) on Cmcm NaAlF₄(010)", "family": "junctions of semiconductors and insulators", "design": {"substrate": "NaAlF4", "film": "GaSb", "fit": 1}, "method": "One abrupt interface between two stoichiometric slabs in vacuum, at 0 K, with the film strained to the substrate. Indices are on the axes of each space group's standard setting. Each crystal was relaxed beforehand in r²SCAN+rVV10 in VASP. The learned potential PET-MAD ranked its faces and endings, and with D3 chose the arrangement, and but for magnetic metals and some other magnets set the film's thinning and inner displacements and each slab's far face, which DFT holds as they are. r²SCAN+rVV10 in our DFT code (PAW, 480 eV, dipole correction) relaxed up to 6 Å on each side of the interface, and the same atoms of each slab alone, for up to three pairs of endings. The values are those of the pair with the highest work of separation less the cost of its two cuts, which is the potential's less what the bare slabs gain in DFT. Band edges are those of the unstrained bulk crystals in HSE06, plus any spin–orbit shift from r²SCAN in VASP, lined up by the atoms' potentials in each slab's middle, and followed to the interface along any field there.", "check_against_measurements": {"summary": "The valence offsets were compared with published measurements on 103 pairs, whatever face was measured, and the conduction offsets on 40, many of them derived from measured gaps. They were 0.91 and 0.93 eV off (root mean square). Half of the valence offsets were within 0.38 eV, but 19 missed by over 1 eV, and the worst by 3.9 eV. Sorted afterwards, those with a face that is said to be made neutral by a partly filled plane, or with a warning of a field, did no better than predicting no change, and those with a gap of over 6 eV were about 1.2 eV off. The work and the dipole are unchecked. About a fifth of the library was added after this comparison: most of its magnets, ordered alloys and semimetals, every crystal of over 24 atoms, and those with Pr, Nd or a noble gas.", "properties": {"valence offset": {"bar": "missed, with a mean error in a change of 0.92 eV, against a bar of 0.35 and 1.76 for predicting no change", "least_change_taken_as_resolved": "0.95 eV"}, "conduction offset": {"bar": "missed, with a mean error in a change of 0.70 eV, against a bar of 0.35 and 1.42 for predicting no change", "least_change_taken_as_resolved": "0.95 eV"}}}, "known_limit": "Our DFT code often warns that a k-mesh, which is shifted off Γ, lacks the crystal's symmetry. For 107 bulk crystals with that warning, the HSE06 gaps were within 0.1 eV of VASP's. Its effect on the slabs is untested.", "warnings": ["Nothing tests how far the two crystals would react in time, or whether this interface could be grown. Other faces, endings or oxygen contents can give very different values."], "substrate": {"formula": "NaAlF4", "space_group": "Cmcm", "lattice_lengths_A": [3.606, 14.765, 5.215], "face": "(010)", "cells_in_the_ending": 1, "outer_planes_before_relaxing": "Na, F₂ at 0.4 Å, AlF at 1.6 Å, F₂ at 2.9 Å", "on_the_relaxed_bare_face": "each element's outermost atom lies at a depth of 0.0 Å for Na, 0.0 Å for F and 1.2 Å for Al", "hse06_gap_eV": 9.29, "r2scan_rvv10_gap_without_spin_orbit_coupling_eV": 7.71, "spin_orbit_coupling_included": false, "bare_ionisation_energy_eV": 9.6, "bare_electron_affinity_eV": 0.3}, "film": {"formula": "GaSb", "space_group": "F-43m", "lattice_lengths_A": [6.11, 6.11, 6.11], "face": "(110)", "cells_in_the_ending": 1, "outer_planes_before_relaxing": "GaSb, GaSb at 2.2 Å", "on_the_relaxed_bare_face": "each element's outermost atom lies at a depth of 0.0 Å for Sb and 0.7 Å for Ga", "note": "The lattice lengths are the unstrained crystal's, and the bare levels the strained film's.", "hse06_gap_eV": 0.61, "r2scan_rvv10_gap_without_spin_orbit_coupling_eV": 0.49, "spin_orbit_coupling_included": true, "bare_ionisation_energy_eV": 4.66, "bare_electron_affinity_eV": 4.05}, "fit": "2 cells of GaSb(110) on 3 of NaAlF₄(010), with [001] along [10-1], in 56.4 Å² and 152 atoms; the film is strained by +4.5% and +2.2% in the plane and −1.6% along its normal", "values": {"valence_offset_eV": 5.1, "conduction_offset_eV": -3.58, "work_of_separation_J_per_m2": 0.16, "shortest_distance_across_A": 3.19, "interface_dipole_eV": 0.17, "alignment": "straddling (type I), with the lower conduction edge in GaSb and the higher valence edge in GaSb"}, "standard_errors": {}, "definitions": {"valence_offset_eV": "The film's valence edge less the substrate's.", "conduction_offset_eV": "The film's conduction edge less the substrate's.", "work_of_separation_J_per_m2": "The energy to part the interface into two relaxed slabs, with the film still strained.", "shortest_distance_across_A": "The shortest distance between an atom of the substrate and one of the film.", "interface_dipole_eV": "How far joining raises the film's levels against the substrate's, from where a common vacuum level puts them."}, "search": ["the learned potential PET-MAD, with D3's dispersion, relaxed 32 placings, and has a work of separation of 0.17 J/m² for this one", "NaAlF₄ ends, before relaxing and in one cell of its face, in Na, F₂ at 0.4 Å, AlF at 1.6 Å, F₂ at 2.9 Å", "GaSb ends, before relaxing and in one cell of its face, in GaSb, GaSb at 2.2 Å"], "other_endings": [], "bonding": "shortest distance across 3.19 Å (Sb–Na, the film's atom first); contacts within 1.17 times their covalent radii and 0.7 Å of both atoms' shortest: Sb–Na 1.8 per nm² at 3.19 Å", "structure": {"cell_A": [[3.606, 5.215, 0.0], [-7.213, 5.215, 0.0], [0.0, 0.0, 57.6]], "symbols": "Na F F Al F F F F Al F F Na Na F F Al F F F F Al F F Na Na F F Al F F F F Al F F Na Na F F Al F F F F Al F F Na Na F F Al F F F F Al F F Na Na F F Al F F F F Al F F Na Na F F Al F F F F Al F F Na Na F F Al F F F F Al F F Na Na F F Al F F F F Al F F Na Ga Sb Ga Sb Ga Sb Ga Sb Ga Sb Ga Sb Ga Sb Ga Sb Ga Sb Ga Sb Ga Sb Ga Sb Ga Sb Ga Sb Ga Sb Ga Sb Ga Sb Ga Sb Ga Sb Ga Sb Ga Sb Ga Sb", "substrate_atoms": 108, "positions_from_the_learned_potential_A": [[-5.41, 3.92, 6.56], [-3.61, 5.25, 6.57], [-3.61, 7.8, 6.58], [-0.0, 6.52, 7.78], [-1.8, 6.52, 7.88], [-3.61, 7.82, 9.09], [-3.61, 5.21, 9.08], [-5.41, 3.91, 10.29], [-3.61, 9.13, 10.36], [-3.61, 10.37, 11.62], [-3.61, 7.88, 11.62], [-1.8, 6.52, 11.97], [-3.61, 9.13, 13.59], [-1.8, 5.27, 13.94], [-1.8, 7.76, 13.94], [-1.8, 6.52, 15.21], [-3.61, 6.52, 15.27], [-1.8, 7.82, 16.47], [-1.8, 5.21, 16.47], [-3.61, 9.13, 17.68], [-5.41, 3.91, 17.74], [-5.41, 5.16, 19.0], [-1.8, 7.88, 19.0], [-3.61, 6.52, 19.36], [-5.41, 3.91, 20.97], [-3.61, 5.27, 21.32], [-3.61, 7.76, 21.32], [0.0, 6.52, 22.59], [-1.8, 6.52, 22.65], [-3.6, 7.82, 23.86], [-3.57, 5.21, 23.86], [-5.41, 3.95, 25.01], [-3.6, 9.13, 25.16], [-3.62, 5.18, 26.38], [-0.05, 7.85, 26.37], [-1.81, 6.46, 26.47], [1.8, 3.92, 6.56], [-0.0, 0.04, 6.57], [-0.0, 2.58, 6.58], [-3.61, 6.52, 7.78], [-5.41, 6.52, 7.88], [-0.0, 2.6, 9.09], [-3.61, 10.43, 9.08], [1.8, 3.91, 10.29], [0.0, 3.91, 10.36], [0.0, 5.16, 11.62], [0.0, 2.67, 11.62], [-5.41, 6.52, 11.97], [0.0, 3.91, 13.59], [-5.41, 5.27, 13.94], [-5.41, 7.76, 13.94], [-5.41, 6.52, 15.21], [0.0, 1.3, 15.27], [-5.41, 7.82, 16.47], [-5.41, 5.21, 16.47], [0.0, 3.91, 17.68], [1.8, 3.91, 17.74], [1.8, 5.16, 19.0], [1.8, 2.67, 19.0], [0.0, 1.3, 19.36], [1.8, 3.91, 20.97], [0.0, 0.06, 21.32], [0.0, 2.55, 21.32], [-3.6, 6.52, 22.59], [-5.41, 6.51, 22.67], [-0.02, 2.61, 23.86], [3.57, 5.21, 23.85], [1.81, 3.87, 25.07], [0.01, 3.91, 25.17], [-3.62, 10.41, 26.36], [-3.54, 7.86, 26.37], [-5.4, 6.55, 26.31], [-1.81, 3.92, 6.56], [-0.0, 5.25, 6.57], [-0.0, 7.8, 6.58], [-0.0, 1.3, 7.78], [1.8, 6.52, 7.88], [-0.0, 7.82, 9.09], [-0.0, 5.21, 9.08], [-1.8, 3.91, 10.29], [-3.61, 3.91, 10.36], [-3.61, 5.16, 11.62], [-3.61, 2.67, 11.62], [-1.8, 1.3, 11.97], [-3.61, 3.91, 13.59], [1.8, 5.27, 13.94], [-1.8, 2.55, 13.94], [1.8, 6.52, 15.21], [0.0, 6.52, 15.27], [-1.8, 2.61, 16.47], [1.8, 5.21, 16.47], [-3.61, 3.91, 17.68], [-1.8, 3.91, 17.74], [-1.8, 5.16, 19.0], [-1.8, 2.67, 19.0], [0.0, 6.52, 19.36], [-1.8, 3.91, 20.97], [0.0, 5.27, 21.32], [0.0, 7.76, 21.32], [-0.0, 1.3, 22.59], [1.8, 6.52, 22.64], [-3.59, 2.61, 23.86], [0.01, 5.21, 23.87], [-1.8, 3.91, 25.11], [-3.62, 3.92, 25.16], [0.03, 5.19, 26.37], [-0.0, 2.64, 26.38], [-1.81, 1.33, 26.21], [-4.41, 3.92, 50.29], [-1.86, 3.65, 51.04], [-1.07, 4.84, 48.78], [-1.98, 7.41, 48.7], [-1.05, 0.95, 46.58], [-1.95, 3.53, 46.6], [-1.06, 4.86, 44.46], [1.64, 4.82, 44.46], [-1.06, 0.95, 42.33], [-1.97, 3.52, 42.34], [-1.06, 4.86, 40.21], [1.64, 4.82, 40.21], [-1.06, 0.95, 38.08], [-1.97, 3.52, 38.09], [-1.06, 4.86, 35.96], [1.64, 4.82, 35.96], [-1.05, 0.96, 33.84], [-1.96, 3.53, 33.83], [-1.09, 4.81, 31.61], [1.6, 4.81, 31.73], [-0.83, 1.3, 30.11], [-1.88, 3.63, 29.35], [-0.8, 1.32, 50.29], [-5.47, 6.26, 51.04], [-4.68, 7.45, 48.78], [1.62, 4.8, 48.7], [-4.66, 3.56, 46.58], [-5.56, 6.14, 46.6], [-4.66, 7.46, 44.46], [-1.97, 7.43, 44.46], [-4.66, 3.55, 42.33], [-5.57, 6.13, 42.34], [-4.66, 7.46, 40.21], [-1.97, 7.43, 40.21], [-4.66, 3.55, 38.08], [-5.57, 6.13, 38.09], [-4.66, 7.46, 35.96], [-1.97, 7.43, 35.96], [-4.66, 3.56, 33.83], [-5.56, 6.14, 33.83], [-4.67, 7.47, 31.66], [-1.98, 7.39, 31.72], [-4.41, 3.9, 30.11], [-5.5, 6.23, 29.47]], "relaxed_positions_A": [[-5.41, 3.92, 6.56], [-3.61, 5.25, 6.57], [-3.61, 7.8, 6.58], [-0.0, 6.52, 7.78], [-1.8, 6.52, 7.88], [-3.61, 7.82, 9.09], [-3.61, 5.21, 9.08], [-5.41, 3.91, 10.29], [-3.61, 9.13, 10.36], [-3.61, 10.37, 11.62], [-3.61, 7.88, 11.62], [-1.8, 6.52, 11.97], [-3.61, 9.13, 13.59], [-1.8, 5.27, 13.94], [-1.8, 7.76, 13.94], [-1.8, 6.52, 15.21], [-3.61, 6.52, 15.27], [-1.8, 7.82, 16.47], [-1.8, 5.21, 16.47], [-3.61, 9.13, 17.68], [-5.41, 3.91, 17.74], [-5.41, 5.16, 19.0], [-1.8, 7.88, 19.0], [-3.61, 6.52, 19.36], [-5.41, 3.91, 20.97], [-3.61, 5.27, 21.32], [-3.61, 7.76, 21.32], [-0.0, 6.52, 22.59], [-1.8, 6.53, 22.65], [-3.6, 7.82, 23.86], [-3.58, 5.21, 23.86], [-5.41, 3.96, 25.01], [-3.6, 9.13, 25.16], [-3.62, 5.18, 26.37], [-0.05, 7.86, 26.37], [-1.8, 6.46, 26.52], [1.8, 3.92, 6.56], [-0.0, 0.04, 6.57], [-0.0, 2.58, 6.58], [-3.61, 6.52, 7.78], [-5.41, 6.52, 7.88], [-0.0, 2.6, 9.09], [-3.61, 10.43, 9.08], [1.8, 3.91, 10.29], [0.0, 3.91, 10.36], [0.0, 5.16, 11.62], [0.0, 2.67, 11.62], [-5.41, 6.52, 11.97], [0.0, 3.91, 13.59], [-5.41, 5.27, 13.94], [-5.41, 7.76, 13.94], [-5.41, 6.52, 15.21], [0.0, 1.3, 15.27], [-5.41, 7.82, 16.47], [-5.41, 5.21, 16.47], [0.0, 3.91, 17.68], [1.8, 3.91, 17.74], [1.8, 5.16, 19.0], [1.8, 2.67, 19.0], [0.0, 1.3, 19.36], [1.8, 3.91, 20.97], [0.0, 0.06, 21.32], [0.0, 2.55, 21.32], [-3.6, 6.52, 22.59], [-5.41, 6.51, 22.67], [-0.01, 2.61, 23.86], [3.57, 5.22, 23.85], [1.81, 3.87, 25.07], [0.0, 3.91, 25.17], [-3.62, 10.41, 26.36], [-3.54, 7.86, 26.36], [-5.39, 6.56, 26.29], [-1.81, 3.92, 6.56], [-0.0, 5.25, 6.57], [-0.0, 7.8, 6.58], [-0.0, 1.3, 7.78], [1.8, 6.52, 7.88], [-0.0, 7.82, 9.09], [-0.0, 5.21, 9.08], [-1.8, 3.91, 10.29], [-3.61, 3.91, 10.36], [-3.61, 5.16, 11.62], [-3.61, 2.67, 11.62], [-1.8, 1.3, 11.97], [-3.61, 3.91, 13.59], [1.8, 5.27, 13.94], [-1.8, 2.55, 13.94], [1.8, 6.52, 15.21], [0.0, 6.52, 15.27], [-1.8, 2.61, 16.47], [1.8, 5.21, 16.47], [-3.61, 3.91, 17.68], [-1.8, 3.91, 17.74], [-1.8, 5.16, 19.0], [-1.8, 2.67, 19.0], [0.0, 6.52, 19.36], [-1.8, 3.91, 20.97], [0.0, 5.27, 21.32], [0.0, 7.76, 21.32], [-0.0, 1.3, 22.59], [1.8, 6.52, 22.64], [-3.59, 2.6, 23.87], [0.01, 5.21, 23.86], [-1.81, 3.9, 25.1], [-3.62, 3.91, 25.16], [0.03, 5.19, 26.37], [-0.0, 2.64, 26.37], [-1.81, 1.33, 26.26], [-4.41, 3.93, 50.29], [-1.86, 3.66, 51.04], [-1.07, 4.85, 48.78], [-1.98, 7.41, 48.69], [-1.05, 0.96, 46.58], [-1.96, 3.54, 46.59], [-1.06, 4.86, 44.46], [1.64, 4.83, 44.46], [-1.06, 0.95, 42.33], [-1.97, 3.52, 42.33], [-1.06, 4.86, 40.21], [1.64, 4.83, 40.21], [-1.06, 0.95, 38.08], [-1.97, 3.52, 38.08], [-1.06, 4.86, 35.96], [1.64, 4.83, 35.96], [-1.06, 0.96, 33.84], [-1.96, 3.53, 33.83], [-1.09, 4.81, 31.64], [1.6, 4.8, 31.72], [-0.83, 1.31, 30.13], [-1.87, 3.65, 29.36], [-0.8, 1.32, 50.29], [-5.47, 6.27, 51.04], [-4.68, 7.46, 48.78], [1.62, 4.81, 48.69], [-4.66, 3.57, 46.58], [-5.56, 6.15, 46.59], [-4.66, 7.47, 44.46], [-1.97, 7.44, 44.46], [-4.66, 3.56, 42.33], [-5.58, 6.13, 42.33], [-4.66, 7.47, 40.21], [-1.97, 7.44, 40.21], [-4.66, 3.56, 38.08], [-5.58, 6.13, 38.08], [-4.66, 7.47, 35.96], [-1.97, 7.44, 35.96], [-4.66, 3.56, 33.84], [-5.57, 6.14, 33.83], [-4.67, 7.46, 31.68], [-1.99, 7.38, 31.72], [-4.41, 3.89, 30.12], [-5.49, 6.23, 29.46]], "largest_force_eV_per_A": 0.067}, "run_times": ["structure search with the learned potential PET-MAD and D3 (152 atoms): 385 s on 16 vCPUs (AMD EPYC).", "r²SCAN+rVV10 potentials and edges of a bulk crystal in our DFT code, 2 runs (2 to 12 atoms): 4 to 8 s each on 16 vCPUs (AMD EPYC, Intel Xeon).", "HSE06 band edges of a bulk crystal in our DFT code, 2 runs (2 to 12 atoms): 6 to 8 s each on 16 vCPUs (AMD EPYC).", "r²SCAN+rVV10 relaxation of a slab in our DFT code, 3 runs (44 to 152 atoms): 44 to 267 s each on 16 vCPUs (AMD EPYC).", "r²SCAN+rVV10 single point of a slab in our DFT code, 3 runs (44 to 152 atoms): 49 to 295 s each on 16 vCPUs (AMD EPYC)."]}